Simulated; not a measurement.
{"material": "P6/mmm YSi₂(10-10) on P4/nmm CaHI(001)", "family": "metals on semiconductors and insulators", "design": {"substrate": "CaHI", "film": "YSi2 P6/mmm", "fit": 1}, "method": "One abrupt interface between two stoichiometric slabs in vacuum, at 0 K, with the film strained to the substrate. Indices are on the axes of each space group's standard setting. Each crystal was relaxed beforehand in r²SCAN+rVV10 in VASP. The learned potential PET-MAD ranked its faces and endings, and with D3 chose the arrangement, and but for magnetic metals and some other magnets set the film's thinning and inner displacements and each slab's far face, which DFT holds as they are. r²SCAN+rVV10 in our DFT code (PAW, 480 eV, dipole correction) relaxed up to 6 Å on each side of the interface, and the same atoms of each slab alone, for up to three pairs of endings. The values are those of the pair with the highest work of separation less the cost of its two cuts, which is the potential's less what the bare slabs gain in DFT. Band edges are those of the unstrained bulk crystals in HSE06, plus any spin–orbit shift from r²SCAN in VASP, lined up by the atoms' potentials in each slab's middle, and followed to the interface along any field there.", "check_against_measurements": {"summary": "The barriers were compared with published measurements on 249 pairs, whatever face was measured and with a pair's two barriers related by its measured gap, and were 0.45 eV off for electrons and 0.53 for holes (root mean square), with the largest misses on wide gaps. Their differences between two substrates under one metal beat predicting none, though for electrons only narrowly without the gaps of over 5 eV, but those between two metals on one substrate didn't: they were 0.44 eV off against 0.38, though 70% of those measured at 0.2 eV or more had the right sign. The works were compared with those of 62 pairs, mostly from liquid drops on ceramics or glass and then raised by 28% (the median by which the solid metals' calculated surface energies exceed their liquids' measured surface tensions), and were 0.76 J/m² too high on average, most of all on nitrides, SiC and diamond, and their differences were worse than predicting none (1.04 against 0.54 J/m²). The dipole is unchecked. Where two metals' barriers were calculated to differ by 0.65 eV or more, the measured difference was typically a third of that, so a ranking of metals is the calculation's, and may not hold in real contacts. The 25 electron barriers that were calculated at 0.6 eV or less, with 1.5 eV or more for holes, were 0.5 eV too low on average. About a fifth of the library was added after this comparison: most of its magnets, ordered alloys and semimetals, every crystal of over 24 atoms, and those with Pr, Nd or a noble gas. Eleven electron barriers with those metals, seven of them Cr's, were then 0.77 eV off, or 0.43 without Cr on BN, which was 2.2 eV too low. Three more were stopped unfinished.", "properties": {"electron barrier": {"bar": "missed, with an error in a change of substrate of 0.63 eV, against a bar of 0.40 and 1.31 for predicting no change", "least_change_taken_as_resolved": "0.65 eV"}, "hole barrier": {"bar": "missed, with an error in a change of substrate of 0.80 eV, against a bar of 0.40 and 1.71 for predicting no change", "least_change_taken_as_resolved": "0.8 eV"}}, "failed": {"a barrier's change between two metals on one substrate": "an error of 0.44 eV, against a bar of 0.40 and 0.38 for predicting no change", "work of separation": "an error in a change of 1.04 J/m², against a bar of 0.45 and 0.54 for predicting no change"}}, "known_limit": "Against measurements of liquid metals on crystals with a gap, this method's works of separation did worse than predicting no change. They are those of ideal, clean faces, and can be many times the measured ones, above all on diamond, SiC and nitrides.", "warnings": ["Nothing tests how far the two crystals would react in time, or whether this interface could be grown. Other faces, endings or oxygen contents can give very different values."], "substrate": {"formula": "CaHI", "space_group": "P4/nmm", "lattice_lengths_A": [4.012, 4.012, 8.758], "face": "(001)", "cells_in_the_ending": 1, "outer_planes_before_relaxing": "I, Ca at 1.6 Å, H₂ at 2.8 Å", "on_the_relaxed_bare_face": "each element's outermost atom lies at a depth of 0.0 Å for I, 1.6 Å for Ca and 2.8 Å for H", "hse06_gap_eV": 3.91, "r2scan_rvv10_gap_without_spin_orbit_coupling_eV": 3.6, "spin_orbit_coupling_included": true, "bare_ionisation_energy_eV": 6.61, "bare_electron_affinity_eV": 2.7}, "film": {"formula": "YSi2", "space_group": "P6/mmm", "lattice_lengths_A": [4.067, 4.067, 3.975], "face": "(10-10)", "cells_in_the_ending": 1, "outer_planes_before_relaxing": "Si, Y at 1.2 Å, Si at 2.3 Å", "on_the_relaxed_bare_face": "each element's outermost atom lies at a depth of 0.0 Å for Si and 1.1 Å for Y", "note": "The lattice lengths are the unstrained crystal's, and the bare levels the strained film's.", "bare_work_function_eV": 4.53}, "fit": "1 cell of YSi₂(10-10) on 1 of CaHI(001), with [1-210] along [100], in 16.1 Å² and 30 atoms; the film is strained by +0.9% and −1.4% in the plane and +0.9% along its normal", "values": {"electron_barrier_eV": 1.47, "hole_barrier_eV": 2.44, "work_of_separation_J_per_m2": 0.35, "shortest_distance_across_A": 3.79, "interface_dipole_eV": 0.36}, "standard_errors": {}, "definitions": {"electron_barrier_eV": "The substrate's conduction edge less the Fermi level.", "hole_barrier_eV": "The Fermi level less the substrate's valence edge.", "work_of_separation_J_per_m2": "The energy to part the interface into two relaxed slabs, with the film still strained.", "shortest_distance_across_A": "The shortest distance between an atom of the substrate and one of the film.", "interface_dipole_eV": "How far joining raises the film's levels against the substrate's, from where a common vacuum level puts them."}, "search": ["the learned potential PET-MAD, with D3's dispersion, relaxed 32 placings, and has a work of separation of 0.35 J/m² for this one", "CaHI ends, before relaxing and in one cell of its face, in I, Ca at 1.6 Å, H₂ at 2.8 Å", "YSi₂ ends, before relaxing and in one cell of its face, in Si, Y at 1.2 Å, Si at 2.3 Å"], "other_endings": [], "bonding": "shortest distance across 3.79 Å (Y–I, the film's atom first); contacts within 1.17 times their covalent radii and 0.7 Å of both atoms' shortest: Y–I 6.2 per nm² at 3.79 Å", "structure": {"cell_A": [[4.012, 0.0, 0.0], [0.0, 4.012, 0.0], [0.0, 0.0, 51.84]], "symbols": "I Ca H H Ca I I Ca H H Ca I I Ca H H Ca I Si Y Si Si Y Si Si Y Si Si Y Si", "substrate_atoms": 18, "positions_from_the_learned_potential_A": [[2.01, 4.01, 6.61], [0.0, 2.0, 8.2], [0.0, 4.01, 9.41], [2.0, 2.01, 9.41], [2.01, 0.0, 10.63], [0.0, 2.01, 12.2], [2.01, 0.0, 15.38], [0.0, 2.01, 16.95], [0.0, 0.0, 18.17], [2.01, 2.01, 18.17], [2.01, 0.0, 19.38], [0.0, 2.01, 20.96], [2.01, 0.0, 24.14], [4.01, 2.01, 25.69], [4.01, 4.01, 26.9], [2.0, 2.01, 26.9], [2.0, 4.01, 28.1], [0.0, 2.0, 29.67], [4.01, 4.01, 45.23], [2.01, 2.0, 44.14], [0.0, 0.0, 42.96], [2.01, 4.01, 41.73], [0.0, 2.0, 40.53], [2.01, 4.01, 39.42], [0.0, 0.0, 38.22], [2.01, 2.0, 37.11], [0.01, 4.01, 35.91], [2.01, 0.01, 34.7], [0.01, 2.01, 33.44], [2.01, 0.0, 32.43]], "relaxed_positions_A": [[2.01, 4.01, 6.61], [0.0, 2.0, 8.2], [0.0, 4.01, 9.41], [2.0, 2.01, 9.41], [2.01, 0.0, 10.63], [0.0, 2.01, 12.2], [2.01, 0.0, 15.38], [0.0, 2.01, 16.95], [0.0, 0.0, 18.17], [2.01, 2.01, 18.17], [2.01, 0.0, 19.38], [0.0, 2.01, 20.96], [2.01, 0.0, 24.14], [4.01, 2.01, 25.71], [4.01, 4.01, 26.91], [2.01, 2.01, 26.91], [2.01, 4.01, 28.13], [0.0, 2.01, 29.67], [4.01, 4.01, 45.21], [2.01, 2.0, 44.12], [0.0, 0.0, 42.94], [2.01, 4.01, 41.72], [0.0, 2.0, 40.51], [2.01, 4.01, 39.4], [0.0, 0.0, 38.2], [2.01, 2.01, 37.11], [0.01, 4.01, 35.91], [2.01, 0.0, 34.68], [0.01, 2.01, 33.46], [2.01, 0.0, 32.43]], "largest_force_eV_per_A": 0.044}, "run_times": ["structure search with the learned potential PET-MAD and D3 (30 atoms): 86 s on 16 vCPUs (AMD EPYC).", "r²SCAN+rVV10 potentials and edges of a bulk crystal in our DFT code (6 atoms): 4 s on 16 vCPUs (AMD EPYC).", "HSE06 band edges of a bulk crystal in our DFT code (6 atoms): 10 s on 16 vCPUs (AMD EPYC).", "r²SCAN+rVV10 relaxation of a slab in our DFT code, 3 runs (12 to 30 atoms): 16 to 62 s each on 16 vCPUs (Intel Xeon).", "r²SCAN+rVV10 single point of a slab in our DFT code, 3 runs (12 to 30 atoms): 13 to 66 s each on 16 vCPUs (Intel Xeon)."]}